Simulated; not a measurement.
{"title": "Diffusion of Ti through CoSi₂, as an interstitial", "series": ["Guests in CoSi₂, between the sites", "Ti in silicides, between the sites"], "method": "Plane-wave PAW DFT in our DFT code, in a neutral periodic cell of the ideal crystal, of fixed size, at 0 K, with no zero-point energy or spin–orbit coupling. The learned potential PET-OMat-S 1.0 proposed starting structures, and gives none of the values. r²SCAN relaxed them with quicker settings: a 2×2×2 k-mesh, a smearing of 0.2 eV, coarser grids, larger cores for a host's late metals, and plane waves that fade out around 390 eV. r²SCAN's energies are single points at those structures, on a 5×5×5 mesh (interpolated from a coarser one) with that cutoff at 510 eV and a search for lower electronic and magnetic states, and are extrapolated from a smearing of 0.1 eV to none. PBEsol, RPBE and optB86b-vdW gave single points on the coarse mesh, with spin only where r²SCAN has moments and with those structures stretched to each one's own lattice, and take r²SCAN's correction for the mesh.", "search": "The potential found 24 forms and tried 83 paths between them. r²SCAN then made 20 relaxations, screened the saddles that could matter by single points, and made 3 climbing-image elastic bands, from bent starts. No saddle's vibrations were calculated. The search lets the guest push out a host atom that stays near, but adds no other defect to the ideal crystal. This is diffusion through the perfect lattice, while in a real film grain boundaries are often much faster.", "definitions": "The migration barrier is the highest saddle of the lowest path found on which the guest can travel without end, over the defect's lowest form. The highest saddle over the guest's own element is the solution energy plus the barrier. The guest comes from hexagonal close-packed Ti. A relaxation volume is by how much the defect would swell a free crystal, and directions are on the conventional cell's three axes.", "known_errors": "Interstitials' barriers in compounds haven't been checked against measurements. In tests, a final mesh 1.6 times as dense moved 9 barriers by 0.01 eV on average (0.4% of their size, and 0.03 eV at most), and 21 vacancies' formation energies by 0.03 eV on average (1.4% of their size, and 0.13 eV at most). Cells of twice the size moved 14 barriers by 0.09 eV on average (3.0% of their size, and 0.39 eV at most), and 12 vacancies' formation energies by 0.07 eV on average (2.3% of their size, and 0.29 eV at most). VASP in our DFT code's place moved 7 barriers by 0.01 eV on average (0.3% of their size, and 0.02 eV at most), and 4 vacancies' formation energies by 0.01 eV on average (0.3% of their size, and 0.02 eV at most). The search can miss a lower path or form. Of 53 routes that a test searched again, twice as hard and with other potentials, 4 ended with a saddle or a resting form over 0.1 eV lower, and 2 with one that much higher, by up to 23% of the barrier. ", "host": {"name": "CoSi₂", "structure": "fluorite", "space_group": "Fm-3m (225)", "r²SCAN lattice constants, Å": [5.316, 5.316, 5.316], "r²SCAN bulk modulus, GPa": 197, "supercell": "192 sites, at least 15.04 Å from their images", "formation energy, eV per atom": {"r²SCAN": -0.41, "PBEsol": -0.58, "RPBE": -0.41, "optB86b-vdW": -0.45}, "r²SCAN mean Bader charges, e": {"Co": -1.16, "Si": 0.58}, "r²SCAN chemical potentials, in eV from the pure elements'": {"Co-rich": {"Co": 0.0, "Si": -0.62}, "Si-rich": {"Co": -1.23, "Si": 0.0}}}, "values": {"migration barrier, eV": {"r²SCAN": 3.24, "PBEsol": 3.11, "RPBE": 2.94, "optB86b-vdW": 3.06}, "solution energy, eV": {"r²SCAN": -1.18, "PBEsol": -1.19, "RPBE": -1.05, "optB86b-vdW": -1.08}, "highest saddle over the guest's own element, eV": {"r²SCAN": 2.07, "PBEsol": 1.92, "RPBE": 1.89, "optB86b-vdW": 1.97}, "directions": "That barrier is for travel in all three dimensions.", "agreement": "r²SCAN, PBEsol, RPBE and optB86b-vdW put the migration barrier from 2.94 to 3.24 eV, a spread of 9% of r²SCAN's value."}, "rates": {"about": "Each is log₁₀ of a rate in s⁻¹, as ν exp(−E/kT) with that functional's energy. ν is 6 THz, the frequency in a sine-shaped well of the limiting hop's r²SCAN height, length and mass. That leaves out the entropy and the number of equivalent hops, which can add two or more decades, and an error of 0.1 eV is 0.75 decades at 400 °C.", "one interstitial's passages over the highest saddle": {"100 °C": {"r²SCAN": -31.0, "PBEsol": -29.2, "RPBE": -26.9, "optB86b-vdW": -28.5}, "400 °C": {"r²SCAN": -11.5, "PBEsol": -10.5, "RPBE": -9.2, "optB86b-vdW": -10.1}, "800 °C": {"r²SCAN": -2.5, "PBEsol": -1.8, "RPBE": -1.0, "optB86b-vdW": -1.6}}}, "the lowest form, in r²SCAN": {"form": "The guest lies off the sites, 2.3 Å from the nearest.", "guest's nearest atoms' distances, Å": {"Si": [2.48, 2.48, 2.48, 2.48, 2.48, 2.48, 2.48, 2.48], "Co": [2.61, 2.61, 2.61, 2.62, 2.62, 2.62]}, "guest's Bader charge, e": 1.29, "guest's Bader volume, Å³": 8.1, "guest's moment, μB": 0.0, "relaxation volume, Å³": 12.2, "atoms around the guest (x y z from it, Å)": "Si 1.43 1.43 1.43; Si 1.43 -1.43 1.43; Si -1.43 -1.43 -1.43; Si 1.43 -1.43 -1.43; Si 1.43 1.43 -1.43; Si -1.43 -1.43 1.43; Si -1.43 1.43 1.43; Si -1.43 1.43 -1.43; Co 2.61 0.00 0.00; Co 0.00 0.00 2.61; Co 0.00 -2.61 0.00; Co 0.00 2.62 0.00; Co 0.00 0.00 -2.62; Co -2.62 0.00 0.00"}, "the highest saddle, in r²SCAN": {"on a hop in which": "the guest moves 1.86 Å", "guest's nearest atoms' distances, Å": {"Si": [2.34, 2.34, 2.35, 2.35], "Co": [2.83, 2.85, 2.85, 2.86, 2.96]}, "guest's Bader charge, e": 1.16, "guest's Bader volume, Å³": 10.0, "guest's moment, μB": 0.0, "relaxation volume, Å³": 14.9, "atoms around the guest (x y z from it, Å)": "Si -1.65 0.21 1.65; Si 1.65 0.20 1.65; Si 1.69 0.08 -1.63; Si -1.69 0.08 -1.63; Co 0.00 -1.00 2.65; Co -2.66 -1.02 0.02; Co 2.66 -1.02 0.02; Co 0.00 -1.02 -2.67; Co 0.00 1.54 -2.53; Si -1.34 -2.39 1.35; Si 1.34 -2.39 1.36; Si -1.35 -2.42 -1.34; Si 1.35 -2.42 -1.34; Si -1.32 2.72 1.33; Si 1.33 2.73 1.34; Si -1.42 2.88 -1.31; Si 1.42 2.89 -1.31"}, "path": {"about": "Energies here are r²SCAN's with the quicker settings, over form A, which is the lowest with the final ones. These hops can be repeated without end, and each round advances the guest by 2.66 Å along [0 0 1] on average.", "forms": {"A": {"energy, eV": 0.0, "form": "The guest lies off the sites, 2.3 Å from the nearest."}, "B": {"energy, eV": 1.94, "form": "The guest lies off the sites, 2.25 Å from the nearest. Empty or shared site: Co (2.7 Å from the guest). An atom of Co (3.8 Å from the guest) lies off the sites, 2.34 Å from an atom of Si."}, "C": {"energy, eV": 2.84, "form": "The guest lies off the sites, 0.85 Å from the nearest. Empty or shared site: Co (0.8 Å from the guest). An atom of Co (2.8 Å from the guest) lies off the sites, 2.36 Å from an atom of Si."}}, "hops": [{"from": "A", "to": "B", "in which": "an atom of Co moves 2.58 Å", "top, eV": 2.82}, {"from": "B", "to": "C", "in which": "the guest moves 1.86 Å", "top, eV": 3.19}, {"from": "C", "to": "C", "in which": "the guest moves 1.2 Å", "top, eV": 3.11}, {"from": "C", "to": "B", "in which": "the guest moves 1.86 Å", "top, eV": 3.19}, {"from": "B", "to": "A", "in which": "an atom of Co moves 2.58 Å", "top, eV": 2.82}]}, "run_times": ["r²SCAN relaxation of the perfect supercell, in our DFT code (192 atoms): 121 s on 16 vCPUs (AMD EPYC).", "r²SCAN single points at the full cutoff, on the fine mesh with a search for lower electronic states, and on the coarse mesh, in our DFT code, 4 runs (192 to 193 atoms): 898 to 2,572 s each on 32 vCPUs (AMD EPYC, Intel Xeon).", "single points in PBEsol, RPBE, optB86b-vdW, in our DFT code, 2 runs (192 to 193 atoms): 211 to 1,383 s each on 8 vCPUs (AMD EPYC).", "relaxations of a reference crystal or molecule in each functional, in our DFT code, 8 runs (2 to 8 atoms): 6 to 29 s each on 8 vCPUs (AMD EPYC).", "a search for forms and paths with the learned potential PET-OMat-S 1.0, which only proposes structures (193 atoms): 2,611 s on 8 vCPUs (AMD EPYC).", "a stretch of the search for the lowest path, which is many r²SCAN relaxations and elastic bands, in our DFT code, 2 runs (193 atoms): 1,841 to 3,808 s each on 16 vCPUs (AMD EPYC, Intel Xeon)."]}